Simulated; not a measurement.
{"property": "local vibrational modes of a defect", "host": "bixbyite Sc₂O₃", "formula": "Sc2O3", "defect": "Al on a site of Sc paired with F on a site of O", "symbol": "Al_Sc–F_O", "charge": "0", "space_group_of_the_host": "Ia-3", "series": ["Local modes of Al on a site of Sc paired with another defect, in bixbyite Sc₂O₃", "Local modes of Al_Sc–F_O in bixbyite Sc₂O₃, by charge", "Local modes of Al_Sc–F_O(0) across hosts"], "method": "Every value is calculated by DFT, and not measured, in the plane-wave PAW program VASP 6.6.1, and is in the meta-GGA r²SCAN unless it's under another method's name. The cell has 80 sites, on the lattice of r²SCAN in our DFT code, with one mean-value k-point, a cutoff of 500 eV and the PAW files Al, F_GW_new, O_GW_new and Sc_sv_GW. Each run began with a rough one in PBEsol. The form and spin that it starts from were the lowest at this charge in HSE06, in a search of many sites, shapes and spins in our DFT code, on an earlier build, in which this charge is stable for some Fermi levels. That leaves out states whose carrier spreads into the host's bands. Such a search misses a lower form in about 4% of cases. r²SCAN relaxed that start, and moved each light atom (Al#1 and F#2) by ±0.02 Å along three axes. The other force constants began as the perfect supercell's in r²SCAN, with guessed springs for new bonds. Those that a local mode needs were then calculated, by further moves along it, until at least 95% of it lay along calculated moves. That analysis is by our own code. To compare methods, the screened hybrid HSE06 and the GGAs PBEsol and RPBE were each set to relax the defect in that cell, and to move one light atom there along its stiffest axis. All keep that one lattice. Each method's own would change its values. There is no dispersion term, spin–orbit coupling, temperature or zero-point expansion of the lattice.", "lab_check": "For modes of heavier atoms, r²SCAN passed a check against 45 measured lines in semiconductors, with none in an oxide. It found no mode for one. Its harmonic values of the rest were 2.0% off on average and 9% at worst, and its changes between defects in one host were 8% off, with the right sign in 269 of the 270 that were over 3%. HSE06 was about 2% off, and PBEsol and RPBE 3 to 4% too low. Over both H and heavier atoms, 45 isotope shifts were 4.6% off. Most of the measured lines were read in abstracts, reviews and tables, and no mode in a gap of the host's bands was among them.", "known_error": "In 95 defects in oxides, nitrides and other crystals with wide gaps, a cell of about twice this size changed local modes by 0.5% on average and 2.6% at most, but for one that relaxed otherwise. A 2×2×2 k-mesh changed those of about 120 defects by 0.2% on average and 3% at most. Harder PAW files at 950 eV changed 115 defects' modes by 0.5% on average and 7% at most. Moving every atom changed three defects' by at most 0.2%. A mode near a band's edge can count as local in one cell and not in another, and one can be missed if it's weakly localised, above all in a gap, or if it lies mostly on a displaced neighbour. Under 1,000 cm⁻¹ HSE06's values, which come from its forces, are now and then rough. ", "definitions": "A local mode here lies outside the perfect crystal's phonon bands (over 1% above their top, or in a gap and 2.5% clear of them), and has at least 30% of its kinetic energy on the light atoms and their neighbours. The defect's other atoms may have modes of their own, which are given apart, and only where they were calculated and lie over 2% above the bands. The point group is that of the atoms within about 3 Å of the defect, to 0.05 Å. Modes that it makes degenerate are given as one, at their mean, since the cell's shape and its k-points can split them, and can lower the point group too. Wavenumbers are harmonic unless they're called anharmonic, and are for each element's commonest isotope. Whether a mode shows in infrared absorption or Raman scattering isn't calculated. A light atom's force constants and own wavenumbers are with every other atom held, along its three principal axes, and aren't lines of a spectrum. Its quartiles are those of the wavenumbers among which its kinetic energy along that axis is shared once all atoms move. Inside the host's bands these are rough, since they rest mostly on the perfect crystal's force constants, and are no sharp lines. A small v is a vacancy.", "notes": ["In the search this charge was stable over less than 0.15 eV of Fermi levels in HSE06 and not stable in r²SCAN, so it may not occur in equilibrium."], "structure_in_r²SCAN": {"shape": "One Al lies on a 6-fold site of Sc, with 5 O at 1.87 to 1.96 Å and 1 F at 1.98 Å. One F lies 0.35 Å from a 4-fold site of O, with 1 Al at 1.98 Å, 3 Sc at 2.20 to 2.34 Å and 6 O at 2.52 to 2.84 Å. Those two atoms are 1.98 Å apart.", "point_group": "C1", "atoms_Å": {"Al#1": "0.000 0.000 0.000", "F#2": "0.712 -1.308 -1.309", "O#3": "-0.791 1.224 1.176", "O#4": "1.281 -0.919 1.140", "O#5": "-1.196 0.729 -1.355", "O#6": "1.338 1.100 -0.915", "O#7": "-1.251 -1.314 0.745", "Sc#8": "0.086 -2.674 -2.915", "Sc#9": "2.167 -0.034 -2.560", "Sc#10": "2.495 -2.244 -0.119"}, "largest_force_left_eV/Å": 0.008}, "electrons_in_r²SCAN": {"net_spin_μB": 1, "moments_in_the_atoms'_spheres_μB": {"Sc#8": 0.12, "Sc#10": 0.1}, "least_gap_within_one_spin_at_the_k_point_eV": 0.79, "energies_of_other_net_spins_above_it_unrelaxed_eV": {"3 μB": 4.71}}, "top_of_the_host's_phonon_bands_in_r²SCAN": "703 cm⁻¹, from the force constants of a perfect cell of 160 sites. Those lack the long-range field of the longest longitudinal optical waves, which may lie higher, or in a gap. Without that field a gap among the optical bands can also close, and a mode in it then isn't listed.", "local_modes": "In r²SCAN none was found about Al#1 and F#2, whose motion is shared among the host's own modes, or only weakly localised.", "light_atoms_in_r²SCAN": [{"atom": "Al#1", "neighbours_Å": {"O#3": 1.873, "O#4": 1.946, "O#5": 1.949, "O#6": 1.96, "O#7": 1.961, "F#2": 1.983}, "principal_axes": [{"axis": "-0.62 0.62 0.49", "force_constant_eV/Å²": 18.4, "own_wavenumber_cm⁻¹": 430, "quartiles_cm⁻¹": [320, 430, 480]}, {"axis": "-0.05 0.59 -0.81", "force_constant_eV/Å²": 15.1, "own_wavenumber_cm⁻¹": 389, "quartiles_cm⁻¹": [320, 380, 450]}, {"axis": "0.79 0.52 0.33", "force_constant_eV/Å²": 12.1, "own_wavenumber_cm⁻¹": 350, "quartiles_cm⁻¹": [260, 300, 370]}]}, {"atom": "F#2", "neighbours_Å": {"Al#1": 1.983, "Sc#8": 2.199, "Sc#9": 2.303, "Sc#10": 2.338, "O#6": 2.52, "O#4": 2.544}, "principal_axes": [{"axis": "0.26 0.68 0.69", "force_constant_eV/Å²": 10.6, "own_wavenumber_cm⁻¹": 390, "quartiles_cm⁻¹": [320, 340, 440]}, {"axis": "0.52 0.51 -0.69", "force_constant_eV/Å²": 5.98, "own_wavenumber_cm⁻¹": 293, "quartiles_cm⁻¹": [250, 260, 280]}, {"axis": "0.82 -0.53 0.22", "force_constant_eV/Å²": 4.21, "own_wavenumber_cm⁻¹": 245, "quartiles_cm⁻¹": [200, 220, 230]}]}], "own_wavenumber_of_Al#1_along_its_stiffest_axis": {"by_method_cm⁻¹": {"r²SCAN": 430, "HSE06": 429, "PBEsol": 412, "RPBE": 423}, "methods'_range_as_%_of_their_mean": 4.4}, "bonds_by_method_Å": {"mean from Al#1 to O#3 and O#4": {"r²SCAN": 1.909, "HSE06": 1.91, "PBEsol": 1.918, "RPBE": 1.913}, "F#2–Al#1": {"r²SCAN": 1.983, "HSE06": 1.987, "PBEsol": 2.016, "RPBE": 2.004}}, "host_crystal": {"primitive_cell_Å": ["4.9169 4.9169 4.9169", "4.9169 -4.9169 -4.9169", "-4.9169 4.9169 -4.9169"], "supercell_matrices": {"80 sites": [[1, 0, 1], [0, 1, 1], [-1, -1, 0]]}}, "run_times": ["r²SCAN relaxation, force constants and local modes, in VASP, in the small cell (80 atoms): 4,301 s on 16 vCPUs (AMD EPYC).", "HSE06 relaxation and displacements, in VASP, in the small cell (80 atoms): 4,924 s on 32 vCPUs (AMD EPYC).", "PBEsol relaxation and displacements, in VASP, in the small cell (80 atoms): 3,405 s on 16 vCPUs (AMD EPYC).", "RPBE relaxation and displacements, in VASP, in the small cell (80 atoms): 1,024 s on 16 vCPUs (AMD EPYC).", "r²SCAN single point at another spin, in VASP, in the small cell (80 atoms): 405 s on 16 vCPUs (AMD EPYC)."]}